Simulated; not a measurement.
{"film": "amorphous In₂O₃", "defect": "one F in place of an O", "series": "F atoms in place of O in amorphous In₂O₃, from site to site", "method": "Plane-wave PAW DFT in our DFT code, at the one k-point (¼, ¼, ¼) and at the film's own fixed lattice. r²SCAN found the structures, with the middle of a smooth cutoff at 330 eV in the searches and then at 540 eV. HSE06, DD-PBE0 and HISS are single points at those structures, at 510 eV. DD-PBE0 has 1/ε∞ = 0.243 of exact exchange, by the film's calculated ε∞, and HISS is a double range-separated hybrid. An even number of electrons was relaxed without spin, and then tested for a lower magnetic state in r²SCAN, but not in the hybrids. \"HSE06, relaxed\" is no single point, but has each structure converged again in HSE06. At each charge DFT relaxed starting structures about the site. Where a first round of those gave a form of the wanted sort, with an even number of electrons, a learned potential proposed more. The lowest form of that sort was taken, which needn't be the lowest in the cell. Where hops were searched, it then settled, step by step, into any lower minimum that it reaches with its charge kept, either over less than 0.2 eV or, if that minimum is no hop away, by a way no higher than its lowest hop. The film wasn't annealed about it. At +1 it's the ion F⁻ at the chosen O's site, or within 2.5 Å of it. At −1, r²SCAN searched for a form that traps two further electrons on metals, of which one lies within 4.2 Å of that site or of the ion. Where there is none, or the level (+1/−1) lies over the conduction edge, it's a shallow donor as far as this search shows, and any such trap is at most metastable. Its starts had the ion at or beside its site, so that form and level are for an ion that has had no time to diffuse away. Parting into a neutral vacancy and a distant ion is often lower, and is estimated apart, where both were calculated. That adds the vacancy's formation energy to that of the added ion that is its cell's lowest in r²SCAN, with no interaction or barrier. Charge 0 wasn't searched, since all three traps of one electron that we tested gave it to the band in a larger cell. A hop moves the defect by over 1.5 Å, or changes which anions are bonded to each other. It keeps its charge all the way, and in r²SCAN has a barrier back of at least 0.15 eV. Ways on which the charge leaves for a band weren't aimed at, and don't count. A move of under 2.5 Å counts only if the ion both loses a metal and gains one. Changing places with an O was hardly searched. A hop may only cross the void that it's in, and leaving that can take several times as much, so the lowest doesn't show how mobile it is. Its hops were aimed at places between the film's atoms. Most leave its own site vacant, though an O may move in. Those by way of a second vacancy, which may be far lower, weren't searched. A hop's barrier is r²SCAN's highest saddle over the start, with no zero-point energy or correction for images. Where it has several, those within 0.1 eV of that one were tested too, and some lower ones, as where its prefactor is large. Its rate adds the waiting time over any of them that lengthens the wait by a quarter or more in some method. An untested one may still be the slowest. A rate is along that one way, and counts no time in any minimum but the start. A hop's end may fall further. A single hop may be undone, so these aren't the activation energies of diffusion. Climbing-image nudged elastic bands (NEBs) ran towards the likeliest neighbouring minima. A saddle was sought at each hump, and any that converged was relaxed down both sides, until saddles, or NEBs with no hump, joined the two ends, or a few rounds had run. The lowest hops found are given, with each sort of end in turn. Rates are from harmonic transition-state theory with quantum modes and no thermal expansion, times Skodje and Truhlar's tunnelling factor for a parabolic barrier. A prefactor is one saddle's rate divided by exp(−barrier/kT), so it includes the zero-point energy, which the barrier leaves out. Every method's rate has r²SCAN's prefactor, in which any other mode within 15 cm⁻¹ of zero counts as 15. The modes are the whole cell's, at the lower cutoff. Structures and charges are r²SCAN's. A way that was still unjoined after a few rounds of NEBs was dropped, unless those put it under every joined hop, in which case more were run. In, Ga and Zn count as bonded to O, F or N within 2.65, 2.35 and 2.5 Å, and to Cl within 0.35 more. Two anions are bonded within 2.1 Å, or 2.3 with Cl. A metal's count of O leaves out an added O₂. Its bond to O is broken or made if it passes that length by 0.15 Å on both sides.", "film's_making": "The film is modelled by 7 cubic, periodic and stoichiometric cells of 180 atoms, with no surface and no hydrogen of their own. A learned potential cooled each from a melt, at 30 K/ps from 1,900 to 700 K, at no pressure. Most compositions were cooled more slowly, but those like this one then tend to crystallise. 5 more of this film's cells were dropped for beginning to crystallise. r²SCAN relaxed the cells to zero pressure, though a cube keeps a shear stress of about 1 GPa, and aged them: it put a vacancy (neutral, and +2) or a proton at each O, or a hydride beside each metal atom, relaxed, undid that and relaxed again, and kept any form that was over 0.04 eV lower with no O–O or metal–metal bond. A wider search can still find lower ones. A sputtered or ALD film isn't made so, and its structure may differ.", "known_errors": "At 14 sites of seven such defects in two compositions, r²SCAN's search was repeated with about twice the starts and paths. Two, of F and Cl in an O's place, found lower starts and hadn't ended. Of the others' 14 lowest barriers, eight stayed within 0.05 eV, and six fell, by 3 to 23%, so a lower hop is often missed. Converged again in cells four times as large, in r²SCAN at the lower cutoff, 13 barriers moved by 0.06 eV (root mean square; 4% of their mean), and one of them by about 20%. Another, which moves 26 atoms, didn't converge there. At the same structures, 94 r²SCAN barriers, none of them O₂'s, differed in VASP by 0.05 eV (root mean square; 4% of their mean), and the oxide ion's by 9%. Against the RPA at the same structures, 131 barriers of F, Cl, N₂ and the oxide ion differed by 8% in r²SCAN, 4% in HSE06, 5% in DD-PBE0 and 14% in HISS (root mean squares, over their mean of 1.3 eV). These defects' prefactors weren't tested, and nor was the harmonic approximation.", "lab_check": "We know of no measured barrier or rate that is surely this defect's, so these values are unchecked.", "cell": {"atoms": "In72 O108", "side_Å": 13.46, "film's_density_g/cm³": 6.77}, "site": "cell 1, site 159 (In4), an O that was chosen at random, apart from its cell's others, though its defect then led to a lower form of the cell", "charges": [{"charge": "+1", "start": {"it_is": "a fluoride ion", "its_anions": [{"atom": "F", "its_metals_(and_how_many_O_each_has)": "In at 2.19 Å (4 O), In at 2.26 Å (5 O), In at 2.37 Å (4 O)", "Bader_charge_e": -0.79}]}, "search": "18 relaxations at neighbouring places, 18 NEBs and 17 saddles, some of which may be the same", "hops": [{"hop": "F moves to another place", "its_move_Å": 2.33, "its_metals": {"kept": "In2", "lost": "In", "gained": "In"}, "from_its_site_at_the_start_and_the_end_Å": [0.2, 2.3], "an_O_ends_within_1_Å_of_where_it_was": false, "saddles_on_the_way": 1, "film's_change": {"furthest_move": "F by 2.33 Å", "move_over_0.5_Å": "1 F, 8 O and 2 In", "bonds_broken": "8 In–O", "bonds_made": "5 In–O"}, "saddle": {"its_unstable_mode_moves_most": "F", "its_anions": [{"atom": "F", "its_metals_(and_how_many_O_each_has)": "In at 2.06 Å (5 O), In at 2.23 Å (4 O)", "Bader_charge_e": -0.8}], "atoms_within_3.5_Å_of_the_moving_F_xyz": "F 0.00 0.00 0.00; In -0.47 1.84 -0.81; In -0.09 -2.22 0.28; O 0.97 -1.48 1.90; In 0.70 0.47 2.67; O -1.32 -2.07 -1.37; O 2.16 1.31 1.28; O 1.64 1.22 -1.98; O -2.21 0.93 -1.78; In 3.05 0.63 -0.39; In 1.18 -0.66 -2.99; O -2.05 2.62 0.40", "imaginary_wavenumber_cm⁻¹": 78}, "end": {"it_is": "a fluoride ion", "its_anions": [{"atom": "F", "its_metals_(and_how_many_O_each_has)": "In at 2.15 Å (5 O), In at 2.29 Å (5 O), In at 2.62 Å (4 O)", "Bader_charge_e": -0.8}]}, "end_over_the_start_eV": {"r²SCAN": 0.06, "HSE06": -0.09, "DD-PBE0": -0.09, "HISS": -0.29, "HSE06, relaxed": -0.14}, "barrier_eV": {"r²SCAN": 0.5, "HSE06": 0.39, "DD-PBE0": 0.4, "HISS": 0.32}, "barrier's_range_across_methods": {"eV": 0.18, "percent_of_their_mean": 43}, "zero-point_change_eV": 0.03, "rates": {"100 °C": {"prefactor_THz": 1.2, "log10_of_the_rate_per_second": {"r²SCAN": 5.3, "HSE06": 6.8, "DD-PBE0": 6.7, "HISS": 7.7}, "range_in_decades": 2.4}, "250 °C": {"prefactor_THz": 1.4, "log10_of_the_rate_per_second": {"r²SCAN": 7.3, "HSE06": 8.4, "DD-PBE0": 8.3, "HISS": 9.0}, "range_in_decades": 1.7}, "400 °C": {"prefactor_THz": 1.6, "log10_of_the_rate_per_second": {"r²SCAN": 8.5, "HSE06": 9.3, "DD-PBE0": 9.2, "HISS": 9.8}, "range_in_decades": 1.3}}, "notes": ["At the saddle, relaxing in HSE06 led to another structure, with a move of 0.8 Å, so that has no value."]}], "barriers_of_the_other_hops_that_were_found,_in_r²SCAN_at_the_lower_cutoff_eV": [2.62, 2.62, 2.68], "notes": ["r²SCAN's search also met a minimum 0.79 eV under the start, with the defect 2.7 Å away and 3 of the atoms moved by over 0.5 Å."]}], "note_on_the_runs": "A run of rough relaxations has up to four, with the time of all and the steps of the longest.", "run_times": ["rough r²SCAN relaxations of a search, in our DFT code, 5 runs (180 atoms): 524 to 4,230 s each on 4 vCPUs (AMD EPYC, Intel Xeon).", "rough r²SCAN bands, with their saddles and descents, in our DFT code, 18 runs (180 atoms): 278 to 13,158 s each on 4 vCPUs (AMD EPYC, Intel Xeon).", "r²SCAN saddle search and single point, in our DFT code (180 atoms): 378 s on 8 vCPUs (Intel Xeon).", "single points in HSE06, DD-PBE0, HISS, with the search for lower states, in our DFT code, 2 runs (180 atoms): 42 to 52 s each on one H100.", "HSE06 saddle search and single point, in our DFT code (180 atoms): 58 s on one H100.", "r²SCAN relaxation and single point, in our DFT code (180 atoms): 442 s on 8 vCPUs (Intel Xeon).", "HSE06 relaxation and single point, in our DFT code (180 atoms): 22 s on one H100.", "the whole cell's rough r²SCAN force constants, by finite differences, in our DFT code, 2 runs (180 atoms): 240 to 243 s each on one H100."]}